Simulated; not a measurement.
{"material": "ZrO2 with Si on 12.5% of the cation sites, as a (001) film at 0% biaxial strain", "wanted": "its polar phase's reversal", "method": "Plane-wave PAW r²SCAN+rVV10 relaxations, in a cell of 96 sites, from starts that the learned potential PET-MAD proposed.", "no_result": "No stress-free polar phase was found for this composition, so there was no plane from which to strain a film.", "run_times": ["one phase's search with PET-MAD, and its r²SCAN+rVV10 relaxations, 5 runs (96 atoms): 270 to 745 s each on 4 vCPUs (AMD EPYC).", "one phase's search with PET-MAD, and its r²SCAN+rVV10 relaxations, 5 runs (96 atoms): 323 to 881 s each on 8 vCPUs (AMD EPYC)."]}